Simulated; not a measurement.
{"formula": "Zr5Mn4Pd", "space_group": "P4/mmm", "property": "altermagnetism and spin splitting", "method": {"name": "r²SCAN", "program": "dft", "known_error": "Its classing of a given order agreed with a second analysis for all 137 antiferromagnets in our tests, so it is as sure as the calculated order and structure."}, "notes": ["The remaining notes are on the crystal's structure and ground state.", "r²SCAN can give a metal moments that are too large, or that the real one lacks, and can choose the wrong order.", "r²SCAN's large moments on Mn made several metals' volumes over 5% too large in our tests."], "caution": "The crystal's structure or ground state is in some doubt; see the notes after the results.", "structure": {"cell": {"a": 3.121, "c": 19.384}, "sites": [["Zr", "1a", 0, 0, 0], ["Zr", "2g", 0, 0, 0.2037], ["Zr", "2g", 0, 0, 0.4021], ["Mn", "2h", 0.5, 0.5, 0.1002], ["Mn", "2h", 0.5, 0.5, 0.3047], ["Pd", "1d", 0.5, 0.5, 0.5]], "relaxed_in": "r²SCAN", "starting_structure": "a guess, made by putting other elements into a known structure and scaling its cell"}, "values": {"is_altermagnet": false, "largest_spin_moment_within_a_sphere_μB": 3.72}, "ground_state": {"method": "r²SCAN", "program": "dft", "energy_above_hull_meV_per_atom": 106, "magnetic_order": "antiferromagnetic", "kind_of_order_is_decided_in_this_method": false}, "notes_on_the_results": {"notes": ["In the calculated order, spins are parallel out to 3.12 Å, and opposed in all of the Mn1–Mn1 pairs at 3.89 Å and in none of the Mn1–Mn2 pairs at 3.96 Å. An element's sites are numbered as they come in the structure. The real crystal's pattern can be another.", "It isn't an altermagnet, since a translation takes one spin's atoms to the other's, which makes the two spins' bands the same at every k-point. None of the orders that were searched is one.", "The remaining notes are on the crystal's structure and ground state.", "The crystal's relaxation moved far from the starting structure.", "The magnetic order is undecided, since the lowest states are too close to rank with confidence."]}}